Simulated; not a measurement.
{"series": "Clusters of 5 atoms on bare θ-TaN(0001), ending in Ta", "what_changes": "the metal", "about": "These values are gathered from the members' own records, and the series may have further members that aren't given here. A pair of members is compared in the methods that have both. The methods disagree on it if two put it in opposite orders, each by more than any stated margin, and it's otherwise too close to tell if one is within that margin. Signs are counted likewise. A percentage is null where the mean size is within the margin. Agreement between methods doesn't show that they're right.", "quantities": [{"quantity": "heaped less flat, for the whole cluster (positive if flat is lower), in eV", "methods_and_checks": ["Slab DFT in our DFT code, on the lowest flat and heaped clusters that a search with learned potentials and DFT found. Each semilocal method relaxed those, and any hybrid's or VASP's values are single points. A positive binding is a gain. One that breaks or much stretches a bond of the slab counts as reacted, and is used only where no other was found, or where most clusters react. A cluster is heaped if an atom sits on top of others, or stands over 1.2 Å above one and clearly further from the slab, so an upright one counts. Any other is called flat, and can be tilted, puckered or even three-dimensional. Either may be a saddle. This method missed our own marks against measurements. In r²SCAN+rVV10, dimers' binding on metals had a median error of 47% (0.09 eV; always guessing the measured median gives 34%), too strong in 6 of 14, with the right sign in 10 of 11 changes over 0.1 eV. Lone atoms' binding, nearly all on metals, had a median error of 26% (0.53 eV; always guessing the measured median gives 15%), too strong in 21 of 26, with the right sign in 48 of 62 changes over 0.1 eV. Whether the flat cluster of six is the lower gave the observed wetting in 50 of 59 pairs, and wrongly said 'wets' in 9 and 'does not wet' in 0, while guessing that metals alone are wetted gets 50. No nitride, silica or passivated face was among these. The search can miss a form's lowest cluster, and the slab, its mesh or a sheet's cell can be too small. A search of twice the effort from another seed, on 25 random pairs whose surface mostly stays intact, ended over 0.1 eV lower for 8 of 129 structures and as much higher for 1 (by at most 1.2 eV, or 11% of that one's binding against free atoms). It found 6 forms that the first hadn't, and missed 3. With a denser mesh (and a metal one layer thicker) or a wider sheet, the binding per atom of 12 clusters of four against free atoms moved by at most 0.09 eV (2%). Heaped less flat moved by at most 0.11 eV (10% of its mean size), but for one case whose new search missed the lowest heap, by 2.0 eV."], "members": [{"member": "Ag", "note": "Its own record lists doubts.", "PBEsol": 1.12, "r²SCAN+rVV10": 1.19, "RPBE": 0.79}, {"member": "Au", "note": "Its own record lists doubts.", "PBEsol": 1.23, "r²SCAN+rVV10": 1.26, "RPBE": 0.78}, {"member": "Co", "note": "Its own record lists doubts.", "PBEsol": 1.92, "r²SCAN+rVV10": 1.67, "RPBE": 1.67}, {"member": "Cu", "note": "Its own record lists doubts.", "PBEsol": 1.41, "r²SCAN+rVV10": 1.5, "RPBE": 1.15}, {"member": "Mn", "note": "In r²SCAN+rVV10 its lone adatom is another, from a wider search. Its own record lists doubts.", "PBEsol": 1.54, "r²SCAN+rVV10": 1.14, "RPBE": 1.19}, {"member": "Mo", "note": "Its own record lists doubts.", "PBEsol": 1.36, "r²SCAN+rVV10": 1.43, "RPBE": 1.17}, {"member": "Nb", "note": "Its own record lists doubts.", "PBEsol": 1.33, "r²SCAN+rVV10": 1.49, "RPBE": 1.12}, {"member": "Ni", "note": "Its own record lists doubts.", "PBEsol": 1.95, "r²SCAN+rVV10": 1.9, "RPBE": 1.7}, {"member": "Pd", "note": "Its own record lists doubts.", "PBEsol": 2.45, "RPBE": 2.37}, {"member": "Pt", "note": "Its own record lists doubts.", "PBEsol": 2.55, "r²SCAN+rVV10": 2.74, "RPBE": 2.41}, {"member": "Re", "note": "Its own record lists doubts.", "PBEsol": 1.6, "r²SCAN+rVV10": 1.81, "RPBE": 1.5}, {"member": "Rh", "note": "Its own record lists doubts.", "PBEsol": 3.84, "r²SCAN+rVV10": 4.02, "RPBE": 3.7}, {"member": "Ru", "note": "Its own record lists doubts.", "PBEsol": 3.28, "r²SCAN+rVV10": 3.21, "RPBE": 2.99}, {"member": "Ta", "note": "Its own record lists doubts.", "PBEsol": 1.34, "r²SCAN+rVV10": 1.26, "RPBE": 1.13}, {"member": "Ti", "note": "Its own record lists doubts.", "PBEsol": 1.8}, {"member": "W", "note": "Its own record lists doubts.", "PBEsol": 1.29, "r²SCAN+rVV10": 1.31, "RPBE": 1.08}], "agreement": {"margin": 0.05, "RPBE against PBEsol": {"on_each_member's_sign": {"agree": 15, "disagree": 0}, "on_each_pair's_order": {"agree": 92, "disagree": 0, "too_close_to_tell": 13}, "mean_difference": -0.231, "mean_absolute_difference_as_percent_of_the_mean_size": 12.3, "mean_absolute_difference_in_changes_between_members_as_percent_of_their_mean_size": 13.2}, "r²SCAN+rVV10 against PBEsol": {"on_each_member's_sign": {"agree": 14, "disagree": 0}, "on_each_pair's_order": {"agree": 73, "disagree": 7, "too_close_to_tell": 11}, "mean_difference": 0.0121, "mean_absolute_difference_as_percent_of_the_mean_size": 7.3, "mean_absolute_difference_in_changes_between_members_as_percent_of_their_mean_size": 22.8}}}, {"quantity": "binding per atom, against lone adatoms, in eV", "methods_and_checks": ["Slab DFT in our DFT code, on the lowest flat and heaped clusters that a search with learned potentials and DFT found. Each semilocal method relaxed those, and any hybrid's or VASP's values are single points. A positive binding is a gain. One that breaks or much stretches a bond of the slab counts as reacted, and is used only where no other was found, or where most clusters react. A cluster is heaped if an atom sits on top of others, or stands over 1.2 Å above one and clearly further from the slab, so an upright one counts. Any other is called flat, and can be tilted, puckered or even three-dimensional. Either may be a saddle. This method missed our own marks against measurements. In r²SCAN+rVV10, dimers' binding on metals had a median error of 47% (0.09 eV; always guessing the measured median gives 34%), too strong in 6 of 14, with the right sign in 10 of 11 changes over 0.1 eV. Lone atoms' binding, nearly all on metals, had a median error of 26% (0.53 eV; always guessing the measured median gives 15%), too strong in 21 of 26, with the right sign in 48 of 62 changes over 0.1 eV. Whether the flat cluster of six is the lower gave the observed wetting in 50 of 59 pairs, and wrongly said 'wets' in 9 and 'does not wet' in 0, while guessing that metals alone are wetted gets 50. No nitride, silica or passivated face was among these. The search can miss a form's lowest cluster, and the slab, its mesh or a sheet's cell can be too small. A search of twice the effort from another seed, on 25 random pairs whose surface mostly stays intact, ended over 0.1 eV lower for 8 of 129 structures and as much higher for 1 (by at most 1.2 eV, or 11% of that one's binding against free atoms). It found 6 forms that the first hadn't, and missed 3. With a denser mesh (and a metal one layer thicker) or a wider sheet, the binding per atom of 12 clusters of four against free atoms moved by at most 0.09 eV (2%). Heaped less flat moved by at most 0.11 eV (10% of its mean size), but for one case whose new search missed the lowest heap, by 2.0 eV."], "members": [{"member": "Ag", "note": "Its own record lists doubts.", "PBEsol": 0.09, "r²SCAN+rVV10": 0.05, "RPBE": -0.06}, {"member": "Al", "note": "Its own record lists doubts.", "PBEsol": 0.54, "r²SCAN+rVV10": 0.45, "RPBE": 0.46}, {"member": "Au", "note": "Its own record lists doubts.", "PBEsol": 0.0, "r²SCAN+rVV10": -0.05, "RPBE": -0.17}, {"member": "Co", "note": "Its own record lists doubts.", "PBEsol": 0.03, "r²SCAN+rVV10": 0.07, "RPBE": -0.04}, {"member": "Cu", "note": "Its own record lists doubts.", "PBEsol": 0.23, "r²SCAN+rVV10": 0.19, "RPBE": 0.11}, {"member": "Mn", "note": "In r²SCAN+rVV10 its lone adatom is another, from a wider search. Its own record lists doubts.", "PBEsol": 0.38, "r²SCAN+rVV10": -0.01, "RPBE": 0.14}, {"member": "Mo", "note": "Its own record lists doubts.", "PBEsol": 0.54, "r²SCAN+rVV10": 0.38, "RPBE": 0.35}, {"member": "Nb", "note": "Its own record lists doubts.", "PBEsol": 0.71, "r²SCAN+rVV10": 0.34, "RPBE": 0.5}, {"member": "Ni", "note": "Its own record lists doubts.", "PBEsol": 0.12, "r²SCAN+rVV10": 0.1, "RPBE": 0.01}, {"member": "Pd", "note": "Its own record lists doubts.", "PBEsol": 0.05, "r²SCAN+rVV10": 0.07, "RPBE": -0.04}, {"member": "Pt", "note": "Its own record lists doubts.", "PBEsol": -0.01, "r²SCAN+rVV10": 0.01, "RPBE": -0.12}, {"member": "Re", "note": "Its own record lists doubts.", "PBEsol": 0.25, "r²SCAN+rVV10": 0.17, "RPBE": 0.07}, {"member": "Rh", "note": "Its own record lists doubts.", "PBEsol": -0.02, "r²SCAN+rVV10": -0.03, "RPBE": -0.13}, {"member": "Ru", "note": "Its own record lists doubts.", "PBEsol": -0.19, "r²SCAN+rVV10": -0.26, "RPBE": -0.37}, {"member": "Ta", "note": "Its own record lists doubts.", "PBEsol": 0.9, "r²SCAN+rVV10": 0.58, "RPBE": 0.7}, {"member": "Ti", "note": "Its own record lists doubts.", "PBEsol": 0.21, "r²SCAN+rVV10": -0.13, "RPBE": 0.04}, {"member": "W", "note": "Its own record lists doubts.", "PBEsol": 0.78, "r²SCAN+rVV10": 0.64, "RPBE": 0.59}, {"member": "Zn", "note": "Its own record lists doubts.", "PBEsol": 0.05, "r²SCAN+rVV10": -0.01, "RPBE": -0.05}], "agreement": {"margin": 0.04, "r²SCAN+rVV10 against PBEsol": {"on_each_member's_sign": {"agree": 11, "disagree": 1, "too_close_to_tell": 6}, "on_each_pair's_order": {"agree": 110, "disagree": 16, "too_close_to_tell": 27}, "mean_difference": -0.117, "mean_absolute_difference_as_percent_of_the_mean_size": 44.3, "mean_absolute_difference_in_changes_between_members_as_percent_of_their_mean_size": 43.4}, "RPBE against PBEsol": {"on_each_member's_sign": {"agree": 9, "disagree": 2, "too_close_to_tell": 7}, "on_each_pair's_order": {"agree": 134, "disagree": 0, "too_close_to_tell": 19}, "mean_difference": -0.148, "mean_absolute_difference_as_percent_of_the_mean_size": 52.4, "mean_absolute_difference_in_changes_between_members_as_percent_of_their_mean_size": 16.6}}}, {"quantity": "energy per atom over the bulk metal, in eV", "methods_and_checks": ["Slab DFT in our DFT code, on the lowest flat and heaped clusters that a search with learned potentials and DFT found. Each semilocal method relaxed those, and any hybrid's or VASP's values are single points. A positive binding is a gain. One that breaks or much stretches a bond of the slab counts as reacted, and is used only where no other was found, or where most clusters react. A cluster is heaped if an atom sits on top of others, or stands over 1.2 Å above one and clearly further from the slab, so an upright one counts. Any other is called flat, and can be tilted, puckered or even three-dimensional. Either may be a saddle. This method missed our own marks against measurements. In r²SCAN+rVV10, dimers' binding on metals had a median error of 47% (0.09 eV; always guessing the measured median gives 34%), too strong in 6 of 14, with the right sign in 10 of 11 changes over 0.1 eV. Lone atoms' binding, nearly all on metals, had a median error of 26% (0.53 eV; always guessing the measured median gives 15%), too strong in 21 of 26, with the right sign in 48 of 62 changes over 0.1 eV. Whether the flat cluster of six is the lower gave the observed wetting in 50 of 59 pairs, and wrongly said 'wets' in 9 and 'does not wet' in 0, while guessing that metals alone are wetted gets 50. No nitride, silica or passivated face was among these. The search can miss a form's lowest cluster, and the slab, its mesh or a sheet's cell can be too small. A search of twice the effort from another seed, on 25 random pairs whose surface mostly stays intact, ended over 0.1 eV lower for 8 of 129 structures and as much higher for 1 (by at most 1.2 eV, or 11% of that one's binding against free atoms). It found 6 forms that the first hadn't, and missed 3. With a denser mesh (and a metal one layer thicker) or a wider sheet, the binding per atom of 12 clusters of four against free atoms moved by at most 0.09 eV (2%). Heaped less flat moved by at most 0.11 eV (10% of its mean size), but for one case whose new search missed the lowest heap, by 2.0 eV."], "members": [{"member": "Ag", "note": "Its own record lists doubts.", "PBEsol": -0.4, "r²SCAN+rVV10": -0.36, "RPBE": -0.52}, {"member": "Al", "note": "Its own record lists doubts.", "PBEsol": -0.81, "r²SCAN+rVV10": -0.89, "RPBE": -0.76}, {"member": "Au", "note": "Its own record lists doubts.", "PBEsol": -0.87, "r²SCAN+rVV10": -0.86, "RPBE": -0.99}, {"member": "Co", "note": "Its own record lists doubts.", "PBEsol": 0.12, "r²SCAN+rVV10": 0.03, "RPBE": -0.04}, {"member": "Cu", "note": "Its own record lists doubts.", "PBEsol": -0.24, "r²SCAN+rVV10": -0.23, "RPBE": -0.37}, {"member": "Mo", "note": "Its own record lists doubts.", "PBEsol": 0.68, "r²SCAN+rVV10": 0.63, "RPBE": 0.54}, {"member": "Nb", "note": "Its own record lists doubts.", "PBEsol": 0.39, "r²SCAN+rVV10": 0.28, "RPBE": 0.28}, {"member": "Ni", "note": "Its own record lists doubts.", "PBEsol": -0.31, "r²SCAN+rVV10": -0.21, "RPBE": -0.44}, {"member": "Pd", "note": "Its own record lists doubts.", "PBEsol": -1.02, "r²SCAN+rVV10": -1.02, "RPBE": -1.21}, {"member": "Pt", "note": "Its own record lists doubts.", "PBEsol": -1.31, "r²SCAN+rVV10": -1.4, "RPBE": -1.55}, {"member": "Re", "note": "Its own record lists doubts.", "PBEsol": 0.92, "r²SCAN+rVV10": 0.84, "RPBE": 0.73}, {"member": "Rh", "note": "Its own record lists doubts.", "PBEsol": -0.83, "r²SCAN+rVV10": -0.93, "RPBE": -1.09}, {"member": "Ru", "note": "Its own record lists doubts.", "PBEsol": 0.05, "r²SCAN+rVV10": -0.05, "RPBE": -0.18}, {"member": "Ta", "note": "Its own record lists doubts.", "PBEsol": 0.69, "r²SCAN+rVV10": 0.67, "RPBE": 0.59}, {"member": "Ti", "note": "Its own record lists doubts.", "PBEsol": -0.06, "r²SCAN+rVV10": -0.22, "RPBE": -0.09}, {"member": "W", "note": "Its own record lists doubts.", "PBEsol": 1.2, "r²SCAN+rVV10": 1.23, "RPBE": 1.07}, {"member": "Zn", "note": "Its own record lists doubts.", "PBEsol": -0.53, "r²SCAN+rVV10": -0.57, "RPBE": -0.61}], "agreement": {"margin": 0.04, "r²SCAN+rVV10 against PBEsol": {"on_each_member's_sign": {"agree": 15, "disagree": 1, "too_close_to_tell": 1}, "on_each_pair's_order": {"agree": 129, "disagree": 0, "too_close_to_tell": 7}, "mean_difference": -0.0429, "mean_absolute_difference_as_percent_of_the_mean_size": 10.6, "mean_absolute_difference_in_changes_between_members_as_percent_of_their_mean_size": 9.0}, "RPBE against PBEsol": {"on_each_member's_sign": {"agree": 15, "disagree": 1, "too_close_to_tell": 1}, "on_each_pair's_order": {"agree": 132, "disagree": 1, "too_close_to_tell": 3}, "mean_difference": -0.136, "mean_absolute_difference_as_percent_of_the_mean_size": 23.1, "mean_absolute_difference_in_changes_between_members_as_percent_of_their_mean_size": 9.9}}}]}